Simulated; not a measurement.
{"property": "local vibrational modes of a defect", "host": "silicon", "formula": "Si", "defect": "C on a site of Si paired with an interstitial F", "symbol": "C_Si–F_i", "charge": "-1", "space_group_of_the_host": "Fd-3m", "series": ["Local modes of C on a site of Si paired with another defect, in silicon", "Local modes of C_Si–F_i in silicon, by charge", "Local modes of C_Si–F_i(-1) across hosts"], "method": "Every value is calculated by DFT, and not measured, in the plane-wave PAW program VASP 6.6.1, and is in the meta-GGA r²SCAN unless it's under another method's name. The cell has 216 sites, on the lattice of r²SCAN in our DFT code, with one mean-value k-point, a cutoff of 500 eV and the PAW files C_GW_new, F_GW_new and Si. Its charge has a uniform background, and its forces no correction for that. Each run began with a rough one in PBEsol, from neutral atoms, whose mismatch in charge can set off a BRMIX warning there. The form and spin that it starts from were the lowest at this charge in HSE06, in a search of many sites, shapes and spins in our DFT code, on an earlier build, in which this charge is stable for some Fermi levels. That leaves out states whose carrier spreads into the host's bands. Such a search misses a lower form in about 4% of cases. r²SCAN relaxed that start, and moved each light atom (C#1 and F#2) by ±0.02 Å along three axes. The other force constants began as the perfect supercell's in r²SCAN, with guessed springs for new bonds. Those that a local mode needs were then calculated, by further moves along it, until at least 95% of it lay along calculated moves. That analysis is by our own code. To compare methods, r²SCAN, the screened hybrid HSE06 and the GGAs PBEsol and RPBE were each set to relax the defect in a cell of 64 sites with one k-point, and to move it there along the highest of those modes, up to three (only the highest of a degenerate set), allowing for a small change in their shape. All keep that one lattice. Each method's own would change its values. There is no dispersion term, spin–orbit coupling, temperature or zero-point expansion of the lattice.", "lab_check": "For modes of heavier atoms, r²SCAN passed a check against 45 measured lines in semiconductors, with none in an oxide. It found no mode for one. Its harmonic values of the rest were 2.0% off on average and 9% at worst, and its changes between defects in one host were 8% off, with the right sign in 269 of the 270 that were over 3%. HSE06 was about 2% off, and PBEsol and RPBE 3 to 4% too low. Over both H and heavier atoms, 45 isotope shifts were 4.6% off. Most of the measured lines were read in abstracts, reviews and tables, and no mode in a gap of the host's bands was among them.", "known_error": "In four defects in silicon, a 2×2×2 k-mesh changed the local modes in this cell by at most 1.3%. But it changed the two of H beside Pt by 6% and 25%, and H beside Ag didn't converge on it, so a defect with a deep level and a soft bond can be much further off. Harder PAW files at 950 eV changed 115 defects' modes by 0.5% on average and 7% at most. Moving every atom changed three defects' by at most 0.2%. A mode near a band's edge can count as local in one cell and not in another, and one can be missed if it's weakly localised, above all in a gap, or if it lies mostly on a displaced neighbour. Under 1,000 cm⁻¹ HSE06's values, which come from its forces, are now and then rough. ", "definitions": "A local mode here lies outside the perfect crystal's phonon bands (over 1% above their top, or in a gap and 2.5% clear of them), and has at least 30% of its kinetic energy on the light atoms and their neighbours. The defect's other atoms may have modes of their own, which are given apart, and only where they were calculated and lie over 2% above the bands. The point group is that of the atoms within about 3 Å of the defect, to 0.05 Å. Modes that it makes degenerate are given as one, at their mean, since the cell's shape and its k-points can split them, and can lower the point group too. Wavenumbers are harmonic unless they're called anharmonic, and are for each element's commonest isotope. Whether a mode shows in infrared absorption or Raman scattering isn't calculated. A light atom's force constants and own wavenumbers are with every other atom held, along its three principal axes, and aren't lines of a spectrum. Its quartiles are those of the wavenumbers among which its kinetic energy along that axis is shared once all atoms move. Inside the host's bands these are rough, since they rest mostly on the perfect crystal's force constants, and are no sharp lines. A small v is a vacancy.", "structure_in_r²SCAN": {"shape": "One C lies on a 4-fold site of Si, with 4 Si at 1.97 to 2.07 Å and 1 F at 2.46 Å. One F lies between the sites, with 2 Si at 1.88 to 2.02 Å. Those two atoms are 2.46 Å apart.", "point_group": "Cs, but within 0.15 Å of C2v", "atoms_Å": {"C#1": "0.000 0.000 0.000", "F#2": "-2.462 0.038 -0.038", "Si#3": "-1.351 1.108 -1.108", "Si#4": "1.099 -1.153 -1.163", "Si#5": "1.099 1.163 1.153", "Si#6": "-1.300 -1.131 1.131"}, "largest_force_left_eV/Å": 0.008}, "electrons_in_r²SCAN": {"net_spin_μB": 0, "least_gap_within_one_spin_at_the_k_point_eV": 1.1, "energies_of_other_net_spins_above_it_unrelaxed_with_64_sites_and_one_k_point_eV": {"2 μB": 1.26}}, "top_of_the_host's_phonon_bands_in_r²SCAN": "519 cm⁻¹, from the force constants of a perfect cell of 216 sites.", "local_modes": [{"r²SCAN_wavenumber_cm⁻¹": 665, "degeneracy": 1, "lies": "28% above the host's phonon bands", "shares_of_its_kinetic_energy": {"C#1": 0.85, "F#2": 0.06, "Si#4": 0.04, "Si#5": 0.04}, "moves_for_a_longest_of_1": {"C#1": "1.00 0.00 -0.01", "F#2": "-0.20 0.00 0.00", "Si#3": "-0.06 0.00 0.00", "Si#4": "-0.11 0.05 0.05", "Si#5": "-0.11 -0.05 -0.05", "Si#6": "-0.07 0.00 0.01"}, "changes_of_bonds_with_those_moves": {"C#1–Si#4": -0.68, "C#1–Si#5": -0.68, "C#1–Si#6": 0.69, "C#1–Si#3": 0.69, "C#1–F#2": 1.2}, "direction_of_C#1's_move": "1° from a ⟨100⟩ direction", "isotopes_in_r²SCAN": [{"change": "¹³C in place of ¹²C at C#1", "wavenumber_cm⁻¹": 643, "shift_cm⁻¹": -22.1}], "by_method_with_64_sites_and_one_k_point_cm⁻¹": {"r²SCAN": 651, "HSE06": 663, "PBEsol": 641, "RPBE": 638}, "methods'_range_as_%_of_their_mean": 3.8}, {"r²SCAN_wavenumber_cm⁻¹": 646, "degeneracy": 1, "lies": "24% above the host's phonon bands", "shares_of_its_kinetic_energy": {"C#1": 0.8, "Si#5": 0.08, "Si#4": 0.08}, "moves_for_a_longest_of_1": {"C#1": "0.00 -0.71 -0.71", "Si#3": "0.00 0.06 0.07", "Si#4": "-0.08 0.13 0.13", "Si#5": "0.08 0.13 0.13", "Si#6": "0.00 0.06 0.06"}, "changes_of_bonds_with_those_moves": {"C#1–Si#4": -1.03, "C#1–Si#5": 1.03}, "direction_of_C#1's_move": "0° from a ⟨110⟩ direction", "isotopes_in_r²SCAN": [{"change": "¹³C in place of ¹²C at C#1", "wavenumber_cm⁻¹": 625, "shift_cm⁻¹": -20.2}], "by_method_with_64_sites_and_one_k_point_cm⁻¹": {"r²SCAN": 640, "HSE06": 651, "PBEsol": 639, "RPBE": 634}, "methods'_range_as_%_of_their_mean": 2.7}, {"r²SCAN_wavenumber_cm⁻¹": 539, "degeneracy": 1, "lies": "4% above the host's phonon bands", "shares_of_its_kinetic_energy": {"C#1": 0.69, "Si#4": 0.05, "Si#5": 0.05, "Si#6": 0.04, "Si#3": 0.03}, "moves_for_a_longest_of_1": {"C#1": "0.00 0.71 -0.71", "Si#3": "0.05 -0.09 0.10", "Si#4": "0.01 -0.13 0.13", "Si#5": "0.00 -0.13 0.12", "Si#6": "-0.05 -0.10 0.10"}, "changes_of_bonds_with_those_moves": {"C#1–Si#6": 0.92, "C#1–Si#3": -0.9}, "direction_of_C#1's_move": "0° from a ⟨110⟩ direction", "isotopes_in_r²SCAN": [{"change": "¹³C in place of ¹²C at C#1", "wavenumber_cm⁻¹": 526, "shift_cm⁻¹": -13.0}], "note": "In a cell of 64 sites with one k-point it changed its shape, or by over 6%, so its value is less sure, and the methods aren't compared on it."}], "light_atoms_in_r²SCAN": [{"atom": "C#1", "neighbours_Å": {"Si#4": 1.972, "Si#5": 1.972, "Si#6": 2.061, "Si#3": 2.069, "F#2": 2.463}, "principal_axes": [{"axis": "-1.00 0.00 0.01", "force_constant_eV/Å²": 17.1, "own_wavenumber_cm⁻¹": 622, "quartiles_cm⁻¹": [660, 660, 660]}, {"axis": "0.00 0.71 0.71", "force_constant_eV/Å²": 15.5, "own_wavenumber_cm⁻¹": 592, "quartiles_cm⁻¹": [650, 650, 650]}, {"axis": "-0.01 0.71 -0.71", "force_constant_eV/Å²": 10.8, "own_wavenumber_cm⁻¹": 495, "quartiles_cm⁻¹": [480, 540, 540]}]}, {"atom": "F#2", "neighbours_Å": {"Si#3": 1.877, "Si#6": 2.021}, "angle_between_them_°": 109, "principal_axes": [{"axis": "-0.95 -0.22 0.22", "force_constant_eV/Å²": 7.69, "own_wavenumber_cm⁻¹": 332, "quartiles_cm⁻¹": [280, 310, 340]}, {"axis": "-0.30 0.59 -0.75", "force_constant_eV/Å²": 4.52, "own_wavenumber_cm⁻¹": 254, "quartiles_cm⁻¹": [150, 270, 300]}, {"axis": "-0.04 0.78 0.62", "force_constant_eV/Å²": 4.4, "own_wavenumber_cm⁻¹": 251, "quartiles_cm⁻¹": [200, 260, 260]}]}], "bonds_by_method_with_64_sites_and_one_k_point_Å": {"mean from C#1 to Si#4 and Si#5": {"r²SCAN": 1.98, "HSE06": 1.979, "PBEsol": 1.976, "RPBE": 1.983}, "F#2–Si#3": {"r²SCAN": 1.825, "HSE06": 1.823, "PBEsol": 1.859, "RPBE": 1.885}}, "host_crystal": {"primitive_cell_Å": ["0.0000 2.7221 -2.7221", "-2.7221 -2.7221 0.0000", "0.0000 2.7221 2.7221"], "supercell_matrices": {"216 sites": [[-3, -6, -3], [-3, 0, 3], [-3, 0, -3]], "64 sites": [[-2, -4, -2], [-2, 0, 2], [-2, 0, -2]]}}, "run_times": ["r²SCAN relaxation, force constants and local modes, in VASP, in the main cell (217 atoms): 4,206 s on 32 vCPUs (Intel Xeon).", "r²SCAN relaxation and displacements, in VASP, in the small cell (65 atoms): 687 s on 16 vCPUs (AMD EPYC).", "HSE06 relaxation and displacements, in VASP, in the small cell (65 atoms): 1,070 s on 16 vCPUs (AMD EPYC).", "PBEsol relaxation and displacements, in VASP, in the small cell (65 atoms): 215 s on 16 vCPUs (AMD EPYC).", "RPBE relaxation and displacements, in VASP, in the small cell (65 atoms): 232 s on 16 vCPUs (AMD EPYC).", "r²SCAN single point at another spin, in VASP, in the small cell (65 atoms): 90 s on 16 vCPUs (AMD EPYC)."]}